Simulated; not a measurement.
{"series": "Core-level shifts of the host's atoms around native defects in Hf₀.₅Zr₀.₅O₂ in hafnia's polar orthorhombic form, with Hf and Zr in alternate (001) planes", "what_changes": "the defect, its site and its charge", "about": "These values are gathered from the members' own records, and the series may have further members that aren't given here. A pair of members is compared in the methods that have both. The methods disagree on it if two put it in opposite orders, each by more than any stated margin, and it's otherwise too close to tell if one is within that margin. Signs are counted likewise. A percentage is null where the mean size is within the margin. Agreement between methods doesn't show that they're right.", "quantities": [{"quantity": "the O 1s shift of any O that is bonded to H, or else of the defect's own O, or else of the one whose bonds it changes most, or if our count of bonds finds none, of the one within 5.5 Å that has the largest initial-state shift, against its own site in the perfect crystal (or, if it's on none, the mean of the sites), in eV", "methods_and_checks": ["Each is a ΔSCF shift in VASP, with a whole core hole, on r²SCAN's structure in a cell of 144 sites, and is positive for a higher binding energy. A small v is a vacancy. This method missed its lab check: r²SCAN's shifts of hosts' atoms were a mean 56% off those measured for the same bonds at surfaces, at interfaces and in films, mostly too large at charged defects and too small at neutral ones, and its shifts of guests were 89% off. That of Si–H in silicon had the wrong sign, and no metal's line was checked."], "members": [{"member": "O_i(-2)", "note": "The O is part of the defect itself, on no site of O's own or sharing one, and has 3 Zr at 2.09 to 2.85 Å, 1 Hf at 2.10 Å and 6 O at 2.30 to 2.70 Å.", "r²SCAN": -1.15, "HSE06": -1.17, "PBEsol": -1.06}, {"member": "O_i(0)", "note": "The O is part of the defect itself, on no site of O's own or sharing one, and has 1 O at 1.46 Å, 2 Hf at 2.09 to 2.74 Å and 2 Zr at 2.17 to 2.84 Å. The site of O that holds O and O is of kind 4 of 4, which has 2 Zr at 2.04 to 2.16 Å and 1 Hf at 2.13 Å in the perfect crystal.", "r²SCAN": 2.1, "HSE06": 2.23, "PBEsol": 2.01}, {"member": "O_i–O_i(+2)", "note": "The O is part of the defect itself, on no site of O's own or sharing one, and has 1 O at 1.47 Å, 1 Hf at 2.04 Å and 1 Zr at 2.19 Å. The empty site of O is of kind 3 of 4, which has 2 Hf at 2.04 to 2.13 Å and 1 Zr at 2.17 Å in the perfect crystal. The site of O that holds O and O is of kind 4 of 4, which has 2 Zr at 2.04 to 2.16 Å and 1 Hf at 2.13 Å in the perfect crystal.", "r²SCAN": 2.7, "HSE06": 2.84, "PBEsol": 2.57}, {"member": "O_i–O_i(0)", "note": "The O is part of the defect itself, on no site of O's own or sharing one, and has 1 O at 1.46 Å, 2 Zr at 2.10 to 2.14 Å and 1 Hf at 2.66 Å. The site of O that holds O and O is of kind 4 of 4, which has 2 Zr at 2.04 to 2.16 Å and 1 Hf at 2.13 Å in the perfect crystal. The site of O that holds O and O is of kind 4 of 4, which has 2 Zr at 2.04 to 2.16 Å and 1 Hf at 2.13 Å in the perfect crystal.", "r²SCAN": 2.29, "HSE06": 2.43, "PBEsol": 2.19}, {"member": "v_Hf(-2)", "note": "The O is on or near a site of its own, 1.7 Å from the nearest part of the defect, and has 1 O at 1.48 Å and 1 Zr at 2.13 Å. Another O's initial-state shift in r²SCAN is the other way, -1.04 eV against this one's +1.01.", "r²SCAN": 1.12, "HSE06": 1.19, "PBEsol": 1.03}, {"member": "v_Hf(-4)", "note": "The O is on or near a site of its own, 2.2 Å from the nearest part of the defect, and has 1 Zr at 1.96 Å and 1 Hf at 1.99 Å.", "r²SCAN": -1.39, "HSE06": -1.45, "PBEsol": -1.33}, {"member": "v_Hf–v_O(-2)", "note": "The O is on or near a site of its own, 2.4 Å from the nearest part of the defect, and has 2 Zr at 2.04 to 2.15 Å and 1 Hf at 2.06 Å. The empty site of O is of kind 3 of 4, which has 2 Hf at 2.04 to 2.13 Å and 1 Zr at 2.17 Å in the perfect crystal.", "r²SCAN": -1.06, "HSE06": -1.12, "PBEsol": -1.03}, {"member": "v_O(+2)", "note": "The O is on or near a site of its own, 2.4 Å from the nearest part of the defect, and has 2 Hf at 2.09 to 2.10 Å and 1 Zr at 2.25 Å. It was chosen for its initial-state shift. The empty site of O is of kind 3 of 4, which has 2 Hf at 2.04 to 2.14 Å and 1 Zr at 2.17 Å in the perfect crystal.", "r²SCAN": 0.57, "HSE06": 0.59, "PBEsol": 0.53}, {"member": "v_O(-2)", "note": "The O is on or near a site of its own, 4.2 Å from the nearest part of the defect, and has 1 Hf at 2.08 Å and 2 Zr at 2.11 to 2.23 Å. It was chosen for its initial-state shift. The empty site of O is of kind 2 of 4, which has 2 Hf at 2.13 to 2.25 Å and 2 Zr at 2.13 to 2.26 Å in the perfect crystal.", "r²SCAN": -0.68, "HSE06": -0.71, "PBEsol": -0.63}, {"member": "v_O(0)", "note": "The O is on or near a site of its own, 2.4 Å from the nearest part of the defect, and has 2 Hf at 2.10 to 2.17 Å and 2 Zr at 2.17 to 2.33 Å. It was chosen for its initial-state shift. The empty site of O is of kind 1 of 4, which has 2 Hf at 2.12 to 2.24 Å and 2 Zr at 2.15 to 2.26 Å in the perfect crystal.", "r²SCAN": 0.1, "HSE06": 0.08, "PBEsol": 0.11}, {"member": "v_O–v_O(+2)", "note": "The O is on or near a site of its own, 2.3 Å from the nearest part of the defect, and has 2 Hf at 2.09 to 2.72 Å and 2 Zr at 2.12 to 2.30 Å. It was chosen for its initial-state shift. The empty site of O is of kind 3 of 4, which has 2 Hf at 2.04 to 2.13 Å and 1 Zr at 2.17 Å in the perfect crystal. The empty site of O is of kind 1 of 4, which has 2 Hf at 2.12 to 2.24 Å and 2 Zr at 2.15 to 2.26 Å in the perfect crystal.", "r²SCAN": 0.66, "HSE06": 0.68, "PBEsol": 0.62}, {"member": "v_O–v_O(-2)", "note": "The O is on or near a site of its own, 4.4 Å from the nearest part of the defect, and has 2 Hf at 2.06 to 2.15 Å and 2 Zr at 2.06 to 2.82 Å. The empty site of O is of kind 3 of 4, which has 2 Hf at 2.04 to 2.13 Å and 1 Zr at 2.17 Å in the perfect crystal. The empty site of O is of kind 2 of 4, which has 2 Hf at 2.13 to 2.25 Å and 2 Zr at 2.13 to 2.26 Å in the perfect crystal. Another O's initial-state shift in r²SCAN is the other way, +0.35 eV against this one's -0.62.", "r²SCAN": -0.64, "HSE06": -0.68, "PBEsol": -0.62}, {"member": "v_O–v_O(0)", "note": "The O is on or near a site of its own, 2.4 Å from the nearest part of the defect, and has 2 Hf at 2.10 to 2.17 Å and 2 Zr at 2.16 to 2.33 Å. It was chosen for its initial-state shift. The empty site of O is of kind 1 of 4, which has 2 Hf at 2.12 to 2.24 Å and 2 Zr at 2.15 to 2.26 Å in the perfect crystal. The empty site of O is of kind 1 of 4, which has 2 Hf at 2.12 to 2.24 Å and 2 Zr at 2.15 to 2.26 Å in the perfect crystal.", "r²SCAN": 0.09, "HSE06": 0.07, "PBEsol": 0.1}, {"member": "v_O–v_Zr(-2)", "note": "The O is on or near a site of its own, 2.3 Å from the nearest part of the defect, and has 2 Hf at 2.06 to 2.08 Å and 1 Zr at 2.12 Å. The empty site of O is of kind 4 of 4, which has 2 Zr at 2.04 to 2.16 Å and 1 Hf at 2.13 Å in the perfect crystal.", "r²SCAN": -1.12, "HSE06": -1.18, "PBEsol": -1.07}, {"member": "v_Zr(-2)", "note": "The O is on or near a site of its own, 1.7 Å from the nearest part of the defect, and has 1 O at 1.49 Å and 1 Hf at 2.12 Å. Another O's initial-state shift in r²SCAN is the other way, -1.08 eV against this one's +0.96.", "r²SCAN": 1.19, "HSE06": 1.26, "PBEsol": 1.09}, {"member": "v_Zr(-4)", "note": "The O is on or near a site of its own, 2.2 Å from the nearest part of the defect, and has 1 Hf at 1.97 Å and 1 Zr at 1.98 Å.", "r²SCAN": -1.43, "HSE06": -1.5, "PBEsol": -1.38}], "agreement": {"margin": 0.1, "all methods": {"on_each_member's_sign": {"agree": 14, "disagree": 0, "too_close_to_tell": 2}, "on_each_pair's_order": {"agree": 112, "disagree": 0, "too_close_to_tell": 8}}, "HSE06 against r²SCAN": {"on_each_member's_sign": {"agree": 14, "disagree": 0, "too_close_to_tell": 2}, "on_each_pair's_order": {"agree": 112, "disagree": 0, "too_close_to_tell": 8}, "mean_difference": 0.0131, "mean_absolute_difference_as_percent_of_the_mean_size": 5.3, "mean_absolute_difference_in_changes_between_members_as_percent_of_their_mean_size": 5.3}, "PBEsol against r²SCAN": {"on_each_member's_sign": {"agree": 14, "disagree": 0, "too_close_to_tell": 2}, "on_each_pair's_order": {"agree": 112, "disagree": 0, "too_close_to_tell": 8}, "mean_difference": -0.0138, "mean_absolute_difference_as_percent_of_the_mean_size": 5.2, "mean_absolute_difference_in_changes_between_members_as_percent_of_their_mean_size": 5.1}}}, {"quantity": "the Hf 4f shift of the defect's own Hf, or else of the one whose bonds it changes most, or if our count of bonds finds none, of the one within 5.5 Å that has the largest initial-state shift, against its own site in the perfect crystal (or, if it's on none, the mean of the sites), in eV", "methods_and_checks": ["Each is a ΔSCF shift in VASP, with a whole core hole, on r²SCAN's structure in a cell of 144 sites, and is positive for a higher binding energy. A small v is a vacancy. This method missed its lab check: r²SCAN's shifts of hosts' atoms were a mean 56% off those measured for the same bonds at surfaces, at interfaces and in films, mostly too large at charged defects and too small at neutral ones, and its shifts of guests were 89% off. That of Si–H in silicon had the wrong sign, and no metal's line was checked. In our tests on a few gas molecules, this PAW file for Hf, with its frozen core, made Hf 4f shifts from the HfO₂ molecule's line about 0.3 eV (19%) larger than all-electron ΔSCF's in PySCF."], "members": [{"member": "O_i(-2)", "note": "The Hf is on or near a site of its own, 2.1 Å from the nearest part of the defect, and has 8 O at 2.06 to 2.32 Å.", "r²SCAN": -0.54, "HSE06": -0.57, "PBEsol": -0.52}, {"member": "O_i–O_i(+2)", "note": "The Hf is on or near a site of its own, 2.1 Å from the nearest part of the defect, and has 8 O at 2.01 to 2.69 Å. The empty site of O is of kind 3 of 4, which has 2 Hf at 2.04 to 2.13 Å and 1 Zr at 2.17 Å in the perfect crystal. The site of O that holds O and O is of kind 4 of 4, which has 2 Zr at 2.04 to 2.16 Å and 1 Hf at 2.13 Å in the perfect crystal.", "r²SCAN": 0.34, "HSE06": 0.38, "PBEsol": 0.32}, {"member": "O_i–O_i(0)", "note": "The Hf is on or near a site of its own, 2.7 Å from the nearest part of the defect, and has 8 O at 2.04 to 2.66 Å. The site of O that holds O and O is of kind 4 of 4, which has 2 Zr at 2.04 to 2.16 Å and 1 Hf at 2.13 Å in the perfect crystal. The site of O that holds O and O is of kind 4 of 4, which has 2 Zr at 2.04 to 2.16 Å and 1 Hf at 2.13 Å in the perfect crystal. Another Hf's initial-state shift in r²SCAN is the other way, -0.15 eV against this one's +0.07.", "r²SCAN": 0.04, "HSE06": 0.04, "PBEsol": 0.04}, {"member": "v_Hf(-2)", "note": "The Hf is on or near a site of its own, 3.9 Å from the nearest part of the defect, and has 6 O at 2.01 to 2.22 Å.", "r²SCAN": -0.15, "HSE06": -0.12, "PBEsol": -0.14}, {"member": "v_Hf(-4)", "note": "The Hf is on or near a site of its own, 3.5 Å from the nearest part of the defect, and has 7 O at 2.05 to 2.23 Å. It was chosen for its initial-state shift.", "r²SCAN": -0.78, "HSE06": -0.82, "PBEsol": -0.76}, {"member": "v_Hf–v_O(-2)", "note": "The Hf is on or near a site of its own, 2.3 Å from the nearest part of the defect, and has 6 O at 2.00 to 2.23 Å. The empty site of O is of kind 3 of 4, which has 2 Hf at 2.04 to 2.13 Å and 1 Zr at 2.17 Å in the perfect crystal.", "r²SCAN": -0.17, "HSE06": -0.15, "PBEsol": -0.16}, {"member": "v_O(+2)", "note": "The Hf is on or near a site of its own, 2.3 Å from the nearest part of the defect, and has 6 O at 2.04 to 2.17 Å. The empty site of O is of kind 3 of 4, which has 2 Hf at 2.04 to 2.14 Å and 1 Zr at 2.17 Å in the perfect crystal.", "r²SCAN": 0.47, "HSE06": 0.51, "PBEsol": 0.46}, {"member": "v_O(-2)", "note": "The Hf is on or near a site of its own, 2.1 Å from the nearest part of the defect, and has 6 O at 2.06 to 2.25 Å. The empty site of O is of kind 2 of 4, which has 2 Hf at 2.13 to 2.25 Å and 2 Zr at 2.13 to 2.26 Å in the perfect crystal.", "r²SCAN": -1.79, "HSE06": -1.86, "PBEsol": -1.61}, {"member": "v_O(0)", "note": "The Hf is on or near a site of its own, 2.1 Å from the nearest part of the defect, and has 6 O at 2.05 to 2.22 Å. The empty site of O is of kind 1 of 4, which has 2 Hf at 2.12 to 2.24 Å and 2 Zr at 2.15 to 2.26 Å in the perfect crystal.", "r²SCAN": -0.49, "HSE06": -0.51, "PBEsol": -0.39}, {"member": "v_O–v_O(+2)", "note": "The Hf is on or near a site of its own, 1.9 Å from the nearest part of the defect, and has 6 O at 2.05 to 2.72 Å. The empty site of O is of kind 3 of 4, which has 2 Hf at 2.04 to 2.13 Å and 1 Zr at 2.17 Å in the perfect crystal. The empty site of O is of kind 1 of 4, which has 2 Hf at 2.12 to 2.24 Å and 2 Zr at 2.15 to 2.26 Å in the perfect crystal.", "r²SCAN": 0.04, "HSE06": 0.05, "PBEsol": 0.14}, {"member": "v_O–v_O(-2)", "note": "The Hf is on or near a site of its own, 1.9 Å from the nearest part of the defect, and has 5 O at 2.09 to 2.31 Å. The empty site of O is of kind 3 of 4, which has 2 Hf at 2.04 to 2.13 Å and 1 Zr at 2.17 Å in the perfect crystal. The empty site of O is of kind 2 of 4, which has 2 Hf at 2.13 to 2.25 Å and 2 Zr at 2.13 to 2.26 Å in the perfect crystal.", "r²SCAN": -1.6, "HSE06": -1.66, "PBEsol": -1.37}, {"member": "v_O–v_O(0)", "note": "The Hf is on or near a site of its own, 2.1 Å from the nearest part of the defect, and has 5 O at 2.07 to 2.18 Å. The empty site of O is of kind 1 of 4, which has 2 Hf at 2.12 to 2.24 Å and 2 Zr at 2.15 to 2.26 Å in the perfect crystal. The empty site of O is of kind 1 of 4, which has 2 Hf at 2.12 to 2.24 Å and 2 Zr at 2.15 to 2.26 Å in the perfect crystal.", "r²SCAN": -0.92, "HSE06": -0.94, "PBEsol": -0.77}, {"member": "v_O–v_Zr(-2)", "note": "The Hf is on or near a site of its own, 2.3 Å from the nearest part of the defect, and has 6 O at 2.00 to 2.16 Å. The empty site of O is of kind 4 of 4, which has 2 Zr at 2.04 to 2.16 Å and 1 Hf at 2.13 Å in the perfect crystal.", "r²SCAN": -0.05, "HSE06": -0.01, "PBEsol": -0.04}, {"member": "v_Zr(-4)", "note": "The Hf is on or near a site of its own, 3.4 Å from the nearest part of the defect, and has 7 O at 1.98 to 2.29 Å. It was chosen for its initial-state shift.", "r²SCAN": -0.86, "HSE06": -0.89, "PBEsol": -0.82}], "agreement": {"margin": 0.1, "all methods": {"on_each_member's_sign": {"agree": 11, "disagree": 0, "too_close_to_tell": 3}, "on_each_pair's_order": {"agree": 82, "disagree": 0, "too_close_to_tell": 9}}, "HSE06 against r²SCAN": {"on_each_member's_sign": {"agree": 11, "disagree": 0, "too_close_to_tell": 3}, "on_each_pair's_order": {"agree": 83, "disagree": 0, "too_close_to_tell": 8}, "mean_difference": -0.00643, "mean_absolute_difference_as_percent_of_the_mean_size": 5.5, "mean_absolute_difference_in_changes_between_members_as_percent_of_their_mean_size": 5.7}, "PBEsol against r²SCAN": {"on_each_member's_sign": {"agree": 11, "disagree": 0, "too_close_to_tell": 3}, "on_each_pair's_order": {"agree": 82, "disagree": 0, "too_close_to_tell": 9}, "mean_difference": 0.06, "mean_absolute_difference_as_percent_of_the_mean_size": 10.9, "mean_absolute_difference_in_changes_between_members_as_percent_of_their_mean_size": 11.1}}}, {"quantity": "the Zr 3d shift of the defect's own Zr, or else of the one whose bonds it changes most, or if our count of bonds finds none, of the one within 5.5 Å that has the largest initial-state shift, against its own site in the perfect crystal (or, if it's on none, the mean of the sites), in eV", "methods_and_checks": ["Each is a ΔSCF shift in VASP, with a whole core hole, on r²SCAN's structure in a cell of 144 sites, and is positive for a higher binding energy. A small v is a vacancy. This method missed its lab check: r²SCAN's shifts of hosts' atoms were a mean 56% off those measured for the same bonds at surfaces, at interfaces and in films, mostly too large at charged defects and too small at neutral ones, and its shifts of guests were 89% off. That of Si–H in silicon had the wrong sign, and no metal's line was checked."], "members": [{"member": "O_i(-2)", "note": "The Zr is on or near a site of its own, 2.1 Å from the nearest part of the defect, and has 8 O at 2.04 to 2.62 Å.", "r²SCAN": -0.33, "HSE06": -0.33, "PBEsol": -0.32}, {"member": "O_i(0)", "note": "The Zr is on or near a site of its own, 2.2 Å from the nearest part of the defect, and has 8 O at 2.08 to 2.36 Å. The site of O that holds O and O is of kind 4 of 4, which has 2 Zr at 2.04 to 2.16 Å and 1 Hf at 2.13 Å in the perfect crystal.", "r²SCAN": -0.04, "HSE06": -0.03, "PBEsol": -0.06}, {"member": "O_i–O_i(+2)", "note": "The Zr is on or near a site of its own, 2.4 Å from the nearest part of the defect, and has 8 O at 2.08 to 2.39 Å. The empty site of O is of kind 3 of 4, which has 2 Hf at 2.04 to 2.13 Å and 1 Zr at 2.17 Å in the perfect crystal. The site of O that holds O and O is of kind 4 of 4, which has 2 Zr at 2.04 to 2.16 Å and 1 Hf at 2.13 Å in the perfect crystal.", "r²SCAN": 0.44, "HSE06": 0.48, "PBEsol": 0.4}, {"member": "O_i–O_i(0)", "note": "The Zr is on or near a site of its own, 2.1 Å from the nearest part of the defect, and has 8 O at 2.03 to 2.31 Å. The site of O that holds O and O is of kind 4 of 4, which has 2 Zr at 2.04 to 2.16 Å and 1 Hf at 2.13 Å in the perfect crystal. The site of O that holds O and O is of kind 4 of 4, which has 2 Zr at 2.04 to 2.16 Å and 1 Hf at 2.13 Å in the perfect crystal.", "r²SCAN": -0.13, "HSE06": -0.12, "PBEsol": -0.14}, {"member": "v_Hf(-4)", "note": "The Zr is on or near a site of its own, 3.6 Å from the nearest part of the defect, and has 7 O at 1.96 to 2.43 Å. It was chosen for its initial-state shift.", "r²SCAN": -0.84, "HSE06": -0.87, "PBEsol": -0.82}, {"member": "v_Hf–v_O(-2)", "note": "The Zr is on or near a site of its own, 2.3 Å from the nearest part of the defect, and has 6 O at 2.00 to 2.19 Å. The empty site of O is of kind 3 of 4, which has 2 Hf at 2.04 to 2.13 Å and 1 Zr at 2.17 Å in the perfect crystal.", "r²SCAN": -0.14, "HSE06": -0.12, "PBEsol": -0.14}, {"member": "v_O(+2)", "note": "The Zr is on or near a site of its own, 2.4 Å from the nearest part of the defect, and has 6 O at 2.02 to 2.19 Å. The empty site of O is of kind 3 of 4, which has 2 Hf at 2.04 to 2.14 Å and 1 Zr at 2.17 Å in the perfect crystal.", "r²SCAN": 0.31, "HSE06": 0.34, "PBEsol": 0.31}, {"member": "v_O(-2)", "note": "The Zr is on or near a site of its own, 2.0 Å from the nearest part of the defect, and has 6 O at 2.09 to 2.51 Å. The empty site of O is of kind 2 of 4, which has 2 Hf at 2.13 to 2.25 Å and 2 Zr at 2.13 to 2.26 Å in the perfect crystal. With the hole the far atoms feel only part of the charge that they do of a hole in the perfect crystal (64% in r²SCAN, 61% in HSE06 and 72% in PBEsol). So some charge may have fallen towards that hole, or another final state may lie close by, and this shift is less sure.", "r²SCAN": -2.69, "HSE06": -3.02, "PBEsol": -2.37}, {"member": "v_O(0)", "note": "The Zr is on or near a site of its own, 2.1 Å from the nearest part of the defect, and has 6 O at 2.05 to 2.24 Å. The empty site of O is of kind 1 of 4, which has 2 Hf at 2.12 to 2.24 Å and 2 Zr at 2.15 to 2.26 Å in the perfect crystal.", "r²SCAN": -1.12, "HSE06": -1.25, "PBEsol": -0.96}, {"member": "v_O–v_O(+2)", "note": "The Zr is on or near a site of its own, 2.2 Å from the nearest part of the defect, and has 6 O at 2.04 to 2.24 Å. The empty site of O is of kind 3 of 4, which has 2 Hf at 2.04 to 2.13 Å and 1 Zr at 2.17 Å in the perfect crystal. The empty site of O is of kind 1 of 4, which has 2 Hf at 2.12 to 2.24 Å and 2 Zr at 2.15 to 2.26 Å in the perfect crystal. Another Zr's initial-state shift in r²SCAN is the other way, +0.48 eV against this one's -0.39.", "r²SCAN": -0.95, "HSE06": -1.08, "PBEsol": -0.79}, {"member": "v_O–v_O(0)", "note": "The Zr is on or near a site of its own, 2.1 Å from the nearest part of the defect, and has 5 O at 2.03 to 2.24 Å. The empty site of O is of kind 1 of 4, which has 2 Hf at 2.12 to 2.24 Å and 2 Zr at 2.15 to 2.26 Å in the perfect crystal. The empty site of O is of kind 1 of 4, which has 2 Hf at 2.12 to 2.24 Å and 2 Zr at 2.15 to 2.26 Å in the perfect crystal.", "r²SCAN": -1.61, "HSE06": -1.76, "PBEsol": -1.41}, {"member": "v_O–v_Zr(-2)", "note": "The Zr is on or near a site of its own, 2.4 Å from the nearest part of the defect, and has 6 O at 2.00 to 2.26 Å. The empty site of O is of kind 4 of 4, which has 2 Zr at 2.04 to 2.16 Å and 1 Hf at 2.13 Å in the perfect crystal.", "r²SCAN": -0.21, "HSE06": -0.19, "PBEsol": -0.21}, {"member": "v_Zr(-2)", "note": "The Zr is on or near a site of its own, 3.8 Å from the nearest part of the defect, and has 6 O at 2.00 to 2.27 Å.", "r²SCAN": -0.2, "HSE06": -0.18, "PBEsol": -0.2}, {"member": "v_Zr(-4)", "note": "The Zr is on or near a site of its own, 3.7 Å from the nearest part of the defect, and has 7 O at 1.92 to 2.31 Å. It was chosen for its initial-state shift.", "r²SCAN": -0.85, "HSE06": -0.88, "PBEsol": -0.82}], "agreement": {"margin": 0.1, "all methods": {"on_each_member's_sign": {"agree": 13, "disagree": 0, "too_close_to_tell": 1}, "on_each_pair's_order": {"agree": 79, "disagree": 0, "too_close_to_tell": 12}}, "HSE06 against r²SCAN": {"on_each_member's_sign": {"agree": 13, "disagree": 0, "too_close_to_tell": 1}, "on_each_pair's_order": {"agree": 81, "disagree": 0, "too_close_to_tell": 10}, "mean_difference": -0.0464, "mean_absolute_difference_as_percent_of_the_mean_size": 9.6, "mean_absolute_difference_in_changes_between_members_as_percent_of_their_mean_size": 11.5}, "PBEsol against r²SCAN": {"on_each_member's_sign": {"agree": 13, "disagree": 0, "too_close_to_tell": 1}, "on_each_pair's_order": {"agree": 79, "disagree": 0, "too_close_to_tell": 12}, "mean_difference": 0.0593, "mean_absolute_difference_as_percent_of_the_mean_size": 9.8, "mean_absolute_difference_in_changes_between_members_as_percent_of_their_mean_size": 12.0}}}]}